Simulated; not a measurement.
{"property": "segregation of a dopant, solute or vacancy to a planar fault", "host": "AlN", "host_structure": "wurtzite", "fault": "inversion domain boundary of the type IDB* on (1 0 -1 0)", "guest": "Ti on a site of Al, at a charge of +1", "series": ["Guests on sites of Al at the inversion domain boundary of the type IDB* on (1 0 -1 0) in wurtzite AlN"], "definition": "A segregation energy is that of the cell with the guest at a site, less that with it at the reference, 9.0 Å from the fault's middle. A negative one means that the fault binds the guest. The two elements change places across the boundary, and one side is shifted by c/2, so that as built no like atoms bond. The cell has a uniform background of opposite charge, and no free carriers. The record is for this charge alone, which needn't be the stable one.", "method": "r²SCAN, with plane waves and PAW, in a fixed periodic cell of 336 sites, in which the faults lie 19 Å apart and the guest 9.3 Å from its images. The learned potential PET-MAD, which knows no charge, relaxed 24 starts, with the guest or its neighbours pushed off each site. r²SCAN relaxed every atom, from each ideal site, shaken and without symmetry. The plane waves faded out smoothly about a cutoff of 510 eV, with Gaussian smearing of 0.01 eV, and energies are taken to zero width. The k-mesh was 2×2×1, shifted off Γ. The DFT code's search for lower electronic states ran on each final structure, and included magnetic ones. HSE06 and PBEsol repeated the main sites as single points on r²SCAN's structures, at 480 and 480 eV. The structures were scaled by 1.002 for PBEsol, which brings the pure host to that functional's own volume. There is no spin–orbit coupling, and no vibration or temperature. Neighbours are listed out to 2.30 Å, or to 1.22 times the nearest one's distance if that is more.", "known_errors": "No segregation energy has been checked against a measurement. Wider or longer cells moved ten guests' energies by 0.003 eV (3%) on average, and at most by 0.019. A search with about three times the starts, and harder shakes, changed one of 32 cases drawn at random by over 0.01 eV: an interstitial H, by 0.08. None of those guests had a lone pair.", "segregation_energy_on_the_site_nearest_the_fault's_middle_eV": {"r2SCAN": -0.028, "HSE06": -0.031, "PBEsol": -0.041}, "agreement": "The methods agree on the sign. They span 0.013, or 39% of their mean size.", "lowest_site_near_the_fault": {"height_ang": -1.8, "segregation_energy_eV": {"r2SCAN": -0.063, "HSE06": -0.072, "PBEsol": -0.073}}, "sites": [{"height_ang": -0.94, "segregation_energy_eV": {"r2SCAN": -0.028, "HSE06": -0.031, "PBEsol": -0.041}, "r2SCAN": {"without_the_guest": {"neighbours_ang": "2 N at 1.874, 1 N at 1.883, 1 N at 1.921", "bader_charge_e": 2.5}, "neighbours_ang": "1 N at 1.907, 2 N at 1.912, 1 N at 1.945", "move_off_the_site_ang": 0.06, "bader_charge_e": 2.05, "gap_on_a_mesh_that_misses_the_band_edges_eV": 2.7}}, {"height_ang": -1.8, "segregation_energy_eV": {"r2SCAN": -0.063, "HSE06": -0.072, "PBEsol": -0.073}, "r2SCAN": {"without_the_guest": {"neighbours_ang": "2 N at 1.871, 1 N at 1.890, 1 N at 1.896", "bader_charge_e": 2.51}, "neighbours_ang": "2 N at 1.898, 1 N at 1.922, 1 N at 1.931", "move_off_the_site_ang": 0.03, "bader_charge_e": 2.06, "gap_on_a_mesh_that_misses_the_band_edges_eV": 2.9}}, {"height_ang": -3.61, "segregation_energy_eV": {"r2SCAN": 0.026}, "r2SCAN": {"without_the_guest": {"neighbours_ang": "2 N at 1.887, 2 N at 1.895", "bader_charge_e": 2.5}, "neighbours_ang": "2 N at 1.913, 1 N at 1.922, 1 N at 1.927", "move_off_the_site_ang": 0.04, "bader_charge_e": 2.05, "gap_on_a_mesh_that_misses_the_band_edges_eV": 2.83}}, {"height_ang": -4.5, "segregation_energy_eV": {"r2SCAN": -0.013}, "r2SCAN": {"without_the_guest": {"neighbours_ang": "3 N at 1.888, 1 N at 1.901", "bader_charge_e": 2.5}, "neighbours_ang": "3 N at 1.914, 1 N at 1.933", "move_off_the_site_ang": 0.03, "bader_charge_e": 2.05, "gap_on_a_mesh_that_misses_the_band_edges_eV": 2.89}}, {"height_ang": -7.19, "segregation_energy_eV": {"r2SCAN": -0.002}, "r2SCAN": {"without_the_guest": {"neighbours_ang": "3 N at 1.888, 1 N at 1.900", "bader_charge_e": 2.5}, "neighbours_ang": "3 N at 1.915, 1 N at 1.931", "move_off_the_site_ang": 0.03, "bader_charge_e": 2.05, "gap_on_a_mesh_that_misses_the_band_edges_eV": 2.94}}, {"height_ang": 8.98, "role": "the reference", "stands_at_eV": 0.0, "r2SCAN": {"without_the_guest": {"neighbours_ang": "3 N at 1.888, 1 N at 1.900", "bader_charge_e": 2.5}, "neighbours_ang": "3 N at 1.915, 1 N at 1.931", "move_off_the_site_ang": 0.03, "bader_charge_e": 2.05, "gap_on_a_mesh_that_misses_the_band_edges_eV": 2.94}}], "clean_fault_r2SCAN": {"energy_mJ_per_m2": 245, "expansion_along_the_normal_ang": 0.029, "volume_for_each_site_ang3": 10.42}, "perfect_crystal_r2SCAN": {"space_group": "P6_3mc (186)", "unstrained_cell_to_which_the_indices_refer": {"a_ang": 3.107, "b_ang": 3.107, "c_ang": 4.979, "alpha": 90.0, "beta": 90.0, "gamma": 120.0}, "bulk_modulus_at_fixed_shape_and_sites_GPa": 211, "unstrained_gap_eV": 4.91}, "structures_r2SCAN": {"about": "The atoms are those nearest the guest, in Å from it, with z along the fault's normal.", "cell_ang": [[9.321, 0.0, 0.0], [0.0, 9.958, 0.0], [0.0, 0.0, 37.73]], "at_a_height_of_-0.94_ang": ["Ti 0.000 0.000 0.000", "N 0.000 0.043 1.906", "N -1.595 0.531 -0.910", "N 1.595 0.531 -0.910", "N 0.000 -1.945 -0.013", "Al 0.000 -1.910 1.904", "N 0.000 2.946 -0.002", "Al -1.574 2.447 -0.894", "Al 1.574 2.447 -0.894", "Al 3.139 -0.069 -0.009", "Al -3.139 -0.069 -0.009", "Al -1.576 -2.571 -0.897", "Al 1.576 -2.571 -0.897", "Al -1.564 -0.084 -2.733", "Al 1.564 -0.084 -2.733", "Al -1.587 0.632 2.771", "Al 1.587 0.632 2.771"], "at_the_reference": ["Ti 0.000 0.000 0.000", "N 0.000 -0.562 -1.830", "N 1.584 -0.562 0.918", "N -1.584 -0.562 0.918", "N 0.000 1.931 -0.001", "N 0.000 -3.016 -0.001", "Al 1.569 -2.491 0.911", "Al -1.569 -2.491 0.911", "Al 0.000 -2.491 -1.819", "Al 1.578 2.542 0.916", "Al -1.579 2.542 0.916", "Al 0.000 2.541 -1.830", "Al 3.138 0.046 -0.011", "Al -3.138 0.046 -0.011", "Al 1.582 0.045 -2.728", "Al -1.582 0.045 -2.728", "Al 1.563 0.045 2.741", "Al -1.563 0.045 2.741"]}, "run_times": ["r²SCAN relaxation of the perfect crystal, in the DFT code (4 atoms): 10 s on 8 vCPUs (AMD EPYC).", "a search of a boundary's structures on the learned potential PET-MAD (56 atoms): 50 s on 16 vCPUs (AMD EPYC).", "r²SCAN relaxation of a fault, with single points of it and of the perfect crystal, in the DFT code (56 atoms): 285 s on 16 vCPUs (AMD EPYC).", "a search of a guest's sites and forms on the learned potential PET-MAD (336 atoms): 132 s on 16 vCPUs (Intel Xeon).", "r²SCAN runs of the wide cell without a guest, in the DFT code, 2 runs (336 atoms): 16 to 100 s each on 16 vCPUs (AMD EPYC).", "r²SCAN relaxation and single point of a guest at one site, in the DFT code, 6 runs (336 atoms): 597 to 891 s each on 16 vCPUs (AMD EPYC, Intel Xeon, Intel Xeon 6975P-C).", "HSE06 single points on r²SCAN's structures, in the DFT code (336 atoms): 76 s on one H100.", "PBEsol search for the perfect crystal's volume, in the DFT code (4 atoms): 4 s on 8 vCPUs (AMD EPYC).", "PBEsol single points on r²SCAN's structures, in the DFT code, 3 runs (336 atoms): 146 to 304 s each on 16 vCPUs (AMD EPYC 9R45, Intel Xeon)."]}